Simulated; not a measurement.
{"formula": "La6CO5", "space_group": "C2/m", "property": "orbital make-up of the electronic states", "method": {"name": "r²SCAN, with Löwdin's projections of the states", "program": "our DFT code", "known_error": "In our tests on 61 crystals, our DFT code and VASP agreed within 0.05 eV on a centre and 1 point on a share nine times in ten, but another choice of orbitals often changes a share by 10 to 60% of itself, and typically moves a centre by 0.1 eV, or by 0.3 for an early metal's d and 0.7 for a metal's p."}, "notes": ["Our DFT code projects the states on free atoms' orbitals, made orthogonal by Löwdin's method, and our own script averages over energy, so counts and shares are approximate.", "A shell's centre is the mean energy of the middle 80% of its filled states, over all its element's atoms, and its marks are the means around their 10% and 90% points. Its count includes its share of the bonds, so a formally empty shell has one too.", "What a shell has below the lowest energy that is counted, as in the 2s bands of N, O and F, is left out, so its count can be short.", "Energies are from the Fermi level, and states are counted down to −12 eV. A shell may have gaps between its marks, so its centre is a mean and needn't be a level. Weight in a distant band can pull a mark far out, and the centre too.", "Densities of states are of both spins, and are converged to about 5%, except beside narrow peaks and in dips. Those at the Fermi level are averaged over about 0.1 eV, so beside a steep edge they take in its tail.", "The rest of the states lies in shells that aren't named, such as most elements' outer s, or in no orbital, as between the atoms. Most metals' empty p shells aren't projected on, so their neighbours' counts and shares take in part of that weight.", "The d shell of La is wide enough to take in part of the neighbours' states, so its weight in the filled states and at the Fermi level can be too high.", "The f shell of La is empty in the free atom, so its count is mixed in from other states, and its weight in the filled states and at the Fermi level depends much on the projection."], "structure": {"cell": {"a": 6.379, "b": 11.062, "c": 6.393, "beta": 109.57}, "sites": [["La", "4i", 0.2504, 0, 0.7514], ["La", "8j", 0.2491, 0.166, 0.2498], ["C", "2a", 0, 0, 0], ["O", "2d", 0, 0.5, 0.5], ["O", "4g", 0, 0.3323, 0], ["O", "4h", 0, 0.159, 0.5]], "relaxed_in": "r²SCAN", "starting_structure": "a guess, made by putting other elements into another crystal's structure, and relaxing or resizing it with learned potentials"}, "values": {"filled_shells": {"La 5d": {"electrons_per_atom": 1.7, "centre_eV": -3.09, "lower_mark_eV": -6.2, "upper_mark_eV": -0.3}, "La 4f": {"electrons_per_atom": 0.2, "centre_eV": -2.92, "lower_mark_eV": -5.5, "upper_mark_eV": -0.2}, "C 2p": {"electrons_per_atom": 3.0, "centre_eV": -1.88, "lower_mark_eV": -2.2, "upper_mark_eV": -1.6}, "O 2p": {"electrons_per_atom": 4.8, "centre_eV": -5.06, "lower_mark_eV": -5.7, "upper_mark_eV": -4.4}}, "states_at_the_fermi_level_per_eV_per_atom": 0.34, "mean_states_per_eV_per_atom_in_ranges_from_the_fermi_level": {"−1.5 to 0 eV": 0.21, "−0.3 to 0 eV": 0.32, "0 to 0.3 eV": 0.39, "0 to 1.5 eV": 0.49}, "shares_at_the_fermi_level_percent": {"La 5d": 74, "La 4f": 17, "O 2p": 5, "C 2p": 2, "the rest": 2}, "states_at_the_fermi_level_per_eV_per_atom_of_its_element": {"La 5d": 0.5, "La 4f": 0.11, "C 2p": 0.1, "O 2p": 0.038}}, "ground_state": {"method": "r²SCAN", "program": "our DFT code", "energy_above_hull_meV_per_atom": 0, "magnetic_order": "none"}, "notes_on_the_results": {"notes": ["Within 1.5 eV of the Fermi level the density of states, per eV and atom and averaged over about 0.1 eV, is highest (0.65) at the upper end of that range. Within 1.5 eV of the Fermi level it is lowest (0.092) at the lower end of that range."]}, "run_times": {"this_property": ["Our DFT code, r²SCAN single point with density of states (12 atoms, 294 k-points, 1,859-point k-mesh for the density of states): 51 s on 16 vCPUs (AMD EPYC)."]}}